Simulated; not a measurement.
{"property": "nucleation of a metal on a surface: a small cluster, flat against heaped", "metal": "Zn", "atoms": 4, "substrate": "bare Ge(100), with buckled dimers (p(2×2))", "series": ["Zn clusters on bare Ge(100), with buckled dimers (p(2×2)), by the number of atoms", "Clusters of 4 atoms on bare Ge(100), with buckled dimers (p(2×2)), by the metal", "Clusters of 4 Zn atoms, by the substrate"], "slab": "The slab was cut from the bulk crystal, with 7 atomic layers and an H-capped back. The lowest 2 layers and their H are held. Its cell has 72 atoms. The p(2×2) buckling stands in for the real face's closely related c(4×2).", "method": "Plane-wave PAW DFT, with a dipole correction, a 2×2 k-mesh shifted off Γ and 0.03 eV of Gaussian smearing, from which the energies are extrapolated to none. r²SCAN+rVV10 (cutoff 510 eV) chose the structures. PBEsol (510 eV) and rev-vdW-DF2 (510 eV) relaxed those again wherever they give a value, with no wider search. All are on r²SCAN+rVV10's lattice. HSE06+D3(BJ) (510 eV) gives single points on r²SCAN+rVV10's structures. In the DFT code each final energy had a search for lower electronic states with collinear spins, which doesn't try every magnetic order. There is no spin–orbit, zero-point or thermal term, and no vibrations were calculated. The free atom is in each method's lowest state, which needn't be the real atom's.", "search": "The learned potentials PET-MAD-S v1.6.0 and PET-OMat-S v1.0.0 (with D3) and a third one relaxed 450 random, grown and altered starts, and any that split or came within 4.3 Å of its periodic image was dropped. r²SCAN+rVV10 at 450 eV on a 1×1 k-mesh shifted off Γ began to relax 18 of their low structures, and went on with 7, of which 3 had the full settings. A potential also chose some of the relaxations' steps, but every structure here ends on DFT's own forces (at most 0.06 eV/Å, or 0.08 in the other relaxed methods).", "definitions": "A cluster is heaped if an atom sits on top of others, or stands over 1.2 Å above one and clearly further from the slab, so an upright one counts. Any other is called flat, and can be tilted, puckered or even three-dimensional. Either may be a saddle. One under which a bond of the slab has parted counts apart, as reacted. Reactions, alloying and defects weren't searched for. But for their difference, the energies are of the lower of flat and heaped, and a positive binding is a gain.", "known_errors": "This method missed our own marks against measurements. In r²SCAN+rVV10, dimers' binding on metals had a median error of 47% (0.09 eV; always guessing the measured median gives 34%), too strong in 6 of 14, with the right sign in 10 of 11 changes over 0.1 eV. Lone atoms' binding, nearly all on metals, had a median error of 26% (0.53 eV; always guessing the measured median gives 15%), too strong in 21 of 26, with the right sign in 48 of 62 changes over 0.1 eV. Whether the flat cluster of six is the lower gave the observed wetting in 50 of 59 pairs, and wrongly said 'wets' in 9 and 'does not wet' in 0, while guessing that metals alone are wetted gets 50. No nitride, silica or passivated face was among these. A search of twice the effort from another seed, on 25 random pairs of this sort, ended over 0.1 eV lower for 8 of 129 structures and as much higher for 1 (by at most 1.2 eV, or 11% of that one's binding against free atoms). It found 6 forms that the first hadn't, and missed 3. With a denser mesh (and a metal one layer thicker) or a wider sheet, the binding per atom of 12 clusters of four against free atoms moved by at most 0.09 eV (2%). Heaped less flat moved by at most 0.11 eV (10% of its mean size), but for one case whose new search missed the lowest heap, by 2.0 eV.", "doubts": ["Some of these results are doubtful; see the notes after them."], "energies_eV": {"heaped less flat, for the whole cluster (positive if flat is lower)": {"r²SCAN+rVV10": 0.67, "PBEsol": 0.58, "rev-vdW-DF2": 0.58, "HSE06+D3(BJ)": 0.72}, "binding per atom, against lone adatoms": {"r²SCAN+rVV10": 0.19, "PBEsol": 0.22, "rev-vdW-DF2": 0.09, "HSE06+D3(BJ)": 0.21}, "binding of the last atom, against a lone adatom": {"r²SCAN+rVV10": 0.08, "PBEsol": 0.12, "rev-vdW-DF2": 0.04}, "energy per atom over the bulk metal": {"r²SCAN+rVV10": 0.25, "PBEsol": 0.29, "rev-vdW-DF2": 0.15}, "binding per atom, against free atoms": {"r²SCAN+rVV10": 1.44, "PBEsol": 1.3, "rev-vdW-DF2": 0.95, "HSE06+D3(BJ)": 1.3}, "binding against two clusters, of 2 and 2 atoms": {"r²SCAN+rVV10": 0.25, "PBEsol": 0.19, "rev-vdW-DF2": 0.27, "HSE06+D3(BJ)": 0.32}}, "agreement_on_the_sign": {"heaped less flat, for the whole cluster (positive if flat is lower)": "all 4 methods agree", "binding per atom, against lone adatoms": "all 4 methods agree"}, "structures_in_r²SCAN+rVV10": {"surface_cell_ang": [[11.31, 0.0], [0.0, 11.31]], "flat": {"shape": "planar", "raised_atoms": 0, "distances_between_neighbours_ang": [2.49, 2.6, 2.61, 2.61], "each_atom's_nearest_in_the_slab_ang": ["Ge 2.64, Ge 2.80", "Ge 2.48, Ge 2.70, Ge 2.75", "Ge 2.43, Ge 2.75", "Ge 2.44, Ge 2.77"], "heights_over_the_clean_slab's_highest_atom_but_H_ang": [0.6, 0.75, 0.74, 0.81], "largest_move_of_a_slab_atom_but_H_ang": 1.04, "bader_charge_e": 0.83, "atoms'_Hirshfeld_moments_muB": [0.0, 0.0, 0.0, 0.0], "moment_of_the_cell_muB": 0.0, "highest_filled_and_lowest_empty_level_on_the_mesh_from_the_vacuum_eV": [-4.75, -4.21], "binding_within_the_cluster_lifted_off_and_frozen_eV": 0.61, "binding_of_that_frozen_cluster_to_the_slab_eV": 5.15, "distance_to_its_periodic_image_ang": 6.4, "atoms_from_its_middle_ang": ["Zn -0.67 -0.18 -0.12", "Zn -1.19 -2.72 0.02", "Zn 1.82 0.58 0.02", "Zn 0.04 2.32 0.08"], "nearest_slab_atoms_ang": ["Ge 4.00 0.75 -1.05", "Ge 0.17 4.50 -1.00", "Ge -1.61 -4.91 -1.07", "Ge -2.44 1.59 -0.98", "Ge 1.11 -2.04 -1.23", "Ge 2.21 -0.22 -2.59", "Ge -0.63 -3.20 -2.63", "Ge -0.79 2.71 -2.53"]}, "heaped": {"shape": "planar", "raised_atoms": 1, "distances_between_neighbours_ang": [2.38, 2.47, 2.51], "each_atom's_nearest_in_the_slab_ang": ["Ge 2.47, Ge 2.49", "Ge 2.55, Ge 2.59, Ge 2.86", "Ge 3.17, Ge 3.33, Ge 3.52", "Ge 2.46"], "heights_over_the_clean_slab's_highest_atom_but_H_ang": [1.2, 0.96, 2.27, 0.91], "largest_move_of_a_slab_atom_but_H_ang": 0.65, "bader_charge_e": 0.74, "atoms'_Hirshfeld_moments_muB": [0.0, 0.0, 0.0, 0.0], "moment_of_the_cell_muB": 0.0, "highest_filled_and_lowest_empty_level_on_the_mesh_from_the_vacuum_eV": [-4.42, -4.12], "binding_within_the_cluster_lifted_off_and_frozen_eV": 0.15, "binding_of_that_frozen_cluster_to_the_slab_eV": 4.94, "distance_to_its_periodic_image_ang": 7.4, "atoms_from_its_middle_ang": ["Zn -2.14 2.52 -0.13", "Zn 0.90 -0.59 -0.37", "Zn -0.75 0.78 0.93", "Zn 1.99 -2.71 -0.43"], "nearest_slab_atoms_ang": ["Ge 2.37 -4.87 -1.53", "Ge -0.46 3.52 -1.64", "Ge -3.11 0.81 -1.67", "Ge 1.29 1.65 -1.55", "Ge -1.35 -1.03 -1.59", "Ge 0.36 -0.06 -3.13", "Ge 3.35 -3.09 -3.06", "Ge -2.18 2.58 -3.15"]}}, "states_in_HSE06+D3(BJ)": {"flat": {"moment_of_the_cell_muB": 0.0, "highest_filled_and_lowest_empty_level_on_the_mesh_from_the_vacuum_eV": [-4.78, -3.96]}, "heaped": {"moment_of_the_cell_muB": 0.0, "highest_filled_and_lowest_empty_level_on_the_mesh_from_the_vacuum_eV": [-4.38, -3.84]}, "clean slab": {"band_edges_from_the_vacuum_on_a_2x2_mesh_through_Gamma_eV": [-5.05, -4.41]}, "D3's_part_of_heaped_less_flat_which_can_jump_with_coordination_eV": 0.21}, "lone_adatom": {"binding_against_the_free_atom_eV": {"r²SCAN+rVV10": 1.25, "PBEsol": 1.07, "rev-vdW-DF2": 0.86, "HSE06+D3(BJ)": 1.09}, "in_r²SCAN+rVV10": {"each_atom's_nearest_in_the_slab_ang": ["Ge 2.48, Ge 2.57"], "heights_over_the_clean_slab's_highest_atom_but_H_ang": [0.46], "largest_move_of_a_slab_atom_but_H_ang": 0.73, "bader_charge_e": 0.32, "atoms'_Hirshfeld_moments_muB": [0.0], "moment_of_the_cell_muB": 0.0, "highest_filled_and_lowest_empty_level_on_the_mesh_from_the_vacuum_eV": [-4.84, -4.33]}}, "free_atom's_unpaired_electrons": {"r²SCAN+rVV10": 0.0, "PBEsol": 0.0, "rev-vdW-DF2": 0.0, "HSE06+D3(BJ)": 0.0}, "bulk_metal_cohesive_energy_eV": {"r²SCAN+rVV10": 1.69, "PBEsol": 1.58, "rev-vdW-DF2": 1.1}, "clean_slab_in_r²SCAN+rVV10": {"band_edges_from_the_vacuum_on_a_2x2_mesh_through_Gamma_eV": [-4.95, -4.65]}, "other_runs": "Those of the lone adatom, the clean slab and the other references are in this pair's record of two atoms, and each smaller cluster's in its own.", "notes_on_the_results": {"doubts": ["Under the flat cluster of 3, a slab atom over 4.5 Å away moved by 1.0 Å, so its energy may include a change of the surface itself.", "Under the flat cluster, a slab atom over 4.5 Å away moved by 1.0 Å, so its energy may include a change of the surface itself."]}, "run_times": ["relaxations with a learned potential, and not DFT, 5 runs (76 atoms): 1 to 19 s each on one shared H100.", "search for a cluster's structures on the learned potential PET-MAD-S v1.6.0 (76 atoms): 454 s on 8 vCPUs (AMD EPYC).", "search for a cluster's structures on the learned potential PET-OMat-S v1.0.0 (76 atoms): 245 s on 8 vCPUs (Intel Xeon).", "r²SCAN+rVV10 points of a first look at a cluster, in the DFT code, 8 runs (76 atoms): 11 to 17 s each on one H100.", "r²SCAN+rVV10 points of a first look at a cluster (first steps chosen on PET-OMat-S v1.0.0, corrected to them), in the DFT code, 6 runs (76 atoms): 17 to 28 s each on one H100.", "r²SCAN+rVV10 points of a first look at a cluster (first steps chosen on PET-MAD-S v1.6.0, corrected to them), in the DFT code, 4 runs (76 atoms): 19 to 26 s each on one H100.", "r²SCAN+rVV10 points that relax a cluster, in the DFT code, 3 runs (76 atoms): 9 to 18 s each on one H100.", "r²SCAN+rVV10 points that relax a cluster (first steps chosen on PET-MAD-S v1.6.0, corrected to them), in the DFT code, 2 runs (76 atoms): 17 to 31 s each on one H100.", "r²SCAN+rVV10 points that relax a cluster (first steps chosen on PET-OMat-S v1.0.0, corrected to them), in the DFT code, 2 runs (76 atoms): 13 to 17 s each on one H100.", "r²SCAN+rVV10 points that relax a cluster, with the search for lower states (first steps chosen on PET-MAD-S v1.6.0, corrected to them), in the DFT code (76 atoms): 29 s on one H100.", "r²SCAN+rVV10 points that relax a cluster, with the search for lower states, in the DFT code, 2 runs (76 atoms): 21 to 30 s each on one H100.", "PBEsol points that relax a cluster, with the search for lower states (first steps chosen on PET-MAD-S v1.6.0, corrected to them), in the DFT code (76 atoms): 25 s on one H100.", "rev-vdW-DF2 points that relax a cluster, with the search for lower states (first steps chosen on PET-MAD-S v1.6.0, corrected to them), in the DFT code (76 atoms): 31 s on one H100.", "HSE06+D3(BJ) single point of a cluster on its slab, with the search for lower states, in the DFT code, 2 runs (76 atoms): 45 s each on one H100.", "r²SCAN+rVV10 single points of a cluster lifted off its slab, with the search for lower states, in the DFT code, 2 runs (4 atoms): 10 to 12 s each on one H100.", "PBEsol points that relax a cluster, with the search for lower states, in the DFT code (76 atoms): 19 s on one H100.", "rev-vdW-DF2 points that relax a cluster, with the search for lower states, in the DFT code (76 atoms): 19 s on one H100."]}